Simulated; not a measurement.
{"series": "Adsorption of the radicals CH3, NH2, OH and F on α-cristobalite SiO₂(101) with 2.4 OSiMe₃ and 2.4 OH per nm²", "what_changes": "the element", "about": "These values are gathered from the members' own records, and the series may have further members that aren't given here. A pair of members is compared in the methods that have both. The methods disagree on it if two put it in opposite orders, each by more than any stated margin, and it's otherwise too close to tell if one is within that margin. Signs are counted likewise. A percentage is null where the mean size is within the margin. Agreement between methods doesn't show that they're right.", "quantities": [{"quantity": "adsorption energy, in eV", "methods_and_checks": ["Plane-wave PAW DFT, with one adsorbate in a periodic slab's cell. A learned potential proposed the poses, r²SCAN+rVV10 relaxed the best, and the other functionals took its lowest structure, which they relaxed again on metals and left as it was elsewhere, so another form may be lower in them. Each value is for the lowest structure found in which the adsorbate stays whole, counted from the clean slab and the free adsorbate, and is negative for binding. A member that reacted in every start, or in effect in its lowest structure, is missing. Reactions weren't searched for and no barrier was calculated, so a member with no remark on a lower product may be only metastable too. Members can also differ in their cell, as each one's coverage shows, and unlike surfaces in their slab's thickness and in how fully they're ended."], "members": [{"member": "CH3", "note": "0.6 per nm²; no bond to the surface, reaching below the outermost atoms; the search also met a lower product of a reaction, at -0.42 eV in r²SCAN+rVV10; its class is unchecked against measurements; its own record has a doubt", "r²SCAN+rVV10": -0.25, "rev-vdW-DF2": -0.23, "RPBE-D3": -0.23, "HSE06-D3": -0.24, "ωB97M-V": -0.27}, {"member": "NH2", "note": "0.6 per nm²; hydrogen-bonded, reaching below the outermost atoms; the search also met a lower product of a reaction, at -0.93 eV in r²SCAN+rVV10; its class is unchecked against measurements", "r²SCAN+rVV10": -0.64, "rev-vdW-DF2": -0.6, "RPBE-D3": -0.52, "HSE06-D3": -0.6, "ωB97M-V": -0.59}, {"member": "OH", "note": "0.6 per nm²; hydrogen-bonded, reaching below the outermost atoms; the search also met a lower product of a reaction, at -1.54 eV in r²SCAN+rVV10; its class is unchecked against measurements", "r²SCAN+rVV10": -0.68, "rev-vdW-DF2": -0.67, "RPBE-D3": -0.53, "HSE06-D3": -0.56, "ωB97M-V": -0.6}, {"member": "F", "note": "0.6 per nm²; F bonded to the surface's Si at 1.69 Å, hydrogen-bonded, reaching below the outermost atoms; the search also met a lower product of a reaction, at -3.54 eV in r²SCAN+rVV10; its class is unchecked against measurements; its own record has a doubt", "r²SCAN+rVV10": -1.33, "rev-vdW-DF2": -1.64, "RPBE-D3": -1.28, "HSE06-D3": -0.85, "ωB97M-V": -0.69}], "agreement": {"margin": 0.05, "all methods": {"on_each_member's_sign": {"agree": 4, "disagree": 0}, "on_each_pair's_order": {"agree": 5, "disagree": 0, "too_close_to_tell": 1}}, "rev-vdW-DF2 against r²SCAN+rVV10": {"on_each_member's_sign": {"agree": 4, "disagree": 0}, "on_each_pair's_order": {"agree": 5, "disagree": 0, "too_close_to_tell": 1}, "mean_difference": -0.06, "mean_absolute_difference_as_percent_of_the_mean_size": 13.1, "mean_absolute_difference_in_changes_between_members_as_percent_of_their_mean_size": 32.3}, "RPBE-D3 against r²SCAN+rVV10": {"on_each_member's_sign": {"agree": 4, "disagree": 0}, "on_each_pair's_order": {"agree": 5, "disagree": 0, "too_close_to_tell": 1}, "mean_difference": 0.085, "mean_absolute_difference_as_percent_of_the_mean_size": 11.7, "mean_absolute_difference_in_changes_between_members_as_percent_of_their_mean_size": 14.0}, "HSE06-D3 against r²SCAN+rVV10": {"on_each_member's_sign": {"agree": 4, "disagree": 0}, "on_each_pair's_order": {"agree": 5, "disagree": 0, "too_close_to_tell": 1}, "mean_difference": 0.163, "mean_absolute_difference_as_percent_of_the_mean_size": 22.4, "mean_absolute_difference_in_changes_between_members_as_percent_of_their_mean_size": 45.4}, "ωB97M-V against r²SCAN+rVV10": {"on_each_member's_sign": {"agree": 4, "disagree": 0}, "on_each_pair's_order": {"agree": 5, "disagree": 0, "too_close_to_tell": 1}, "mean_difference": 0.188, "mean_absolute_difference_as_percent_of_the_mean_size": 27.2, "mean_absolute_difference_in_changes_between_members_as_percent_of_their_mean_size": 61.3}}}]}